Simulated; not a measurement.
{"title": "Ordered monolayers of R–C≡CH (R = butyl) on Ge(100)-(2×1), with one H on each dimer atom", "method": "Plane-wave PAW DFT in VASP 6.6.1, at 0 K with no vibrations. rev-vdW-DF2 relaxed the structures, and r²SCAN+rVV10, optB88-vdW and BEEF-vdW are single points on those. The three vdW-DFs use VASP's recommended PAW datasets at 500 eV, and r²SCAN+rVV10 harder ones at 600 eV. The single points have real-space projectors, a dipole correction and on a metal a finer mesh of k-points than the relaxations. Smearing is Gaussian, of 0.15 eV on a metal and otherwise 0.03, and energies are extrapolated to none. At each density, rigid molecules with extended chains were packed from random starts, the learned potential PET-MAD-S with D3 relaxed and varied the best of those, and DFT relaxed the lowest few. The free molecule is the lowest of up to four conformers, with its chain extended.", "known_errors": "This kind of calculation missed our marks against measured monolayers, each of which was compared at its measured density, or else at the one with the lowest energy per molecule. For 33 layers the change of work function was off by 0.5 to 0.6 eV (69 to 87%, by the functional), mostly too negative, which is about as poor as guessing one value. Only 8 of those were measured from a clean face, and there rev-vdW-DF2 was off by 0.4 eV (56%). The tilts of 22 were off by 23° (109%), mostly too large. The thicknesses of 13 were off by 18%, and the densities of 18 by 19%, both mostly too small. The energies are unchecked. A second, harder search of 55 random layers found a packing over 0.1 eV lower for 3 of them, by up to 0.3 eV (16%). It moved their changes of work function, which depend strongly on the packing, by about 0.14 eV (12%) on average, and by up to 1.6 eV. Finer k-points moved 16 layers' energies by at most 0.02 eV (0.3% on average). The layer is a perfect crystal with at most three molecules in its cell, on a flat face. So small a cell can space the heads unevenly, which overstates a layer's crowding. A real layer has disordered chains, domains and pinholes, and may rebuild the face, as thiolates do on Cu, Ag and Au by binding adatoms. The search started from the stated form of the head, with acidic protons free to move, so another form may be lower. No barrier to forming the layer, or to its falling apart, was calculated. The energies leave out the entropy that a gas loses on binding, and any solvent, so they don't by themselves say which density forms. ", "face": {"name": "Ge(100)-(2×1), with one H on each dimer atom", "made": "The slab was cut from the bulk crystal, with 7 atomic layers and an H-capped back. The lowest 2 layers and their H are held. It keeps the lattice constants of r²SCAN+rVV10, and was relaxed again in each layer's own cell."}, "molecule": {"formula": "C₆H₁₀", "smiles": "C#CCCCC", "R": "butyl"}, "equation": "Ge–H* + R–C≡CH → Ge–CH=CHR*", "notation": "* marks what is on the face, and a negative energy is downhill from the clean face and the gas. A tilt is from the face's normal, and the thickness runs from the clean face's highest atom to each molecule's highest, both other than H, and is averaged over the cell's molecules. The change of work function is that of the vacuum level over the face, against that under the slab. It leaves out band bending.", "layers": [{"molecules_per_nm²": 3.13, "area_per_molecule_Å²": 32.0, "molecules_in_the_cell": 1, "k_points": "2×4", "energy_of_the_equation_per_molecule_eV": {"rev-vdW-DF2": -2.15, "r²SCAN+rVV10": -2.27, "optB88-vdW": -2.29, "BEEF-vdW": -1.94}, "energy_per_area_in_rev-vdW-DF2_eV_per_nm²": -6.7, "change_of_work_function_eV": {"rev-vdW-DF2": -0.8, "r²SCAN+rVV10": -0.81, "optB88-vdW": -0.8, "BEEF-vdW": -0.81}, "tilt_of_each_tail_degrees": [65], "thickness_Å": 5.0, "gauche_bonds_within_the_cell's_tails": 0, "each_molecule's_bonds_to_the_face_Å": ["C–Ge 1.96"], "packings_relaxed_with_the_potential": 71, "DFT's_other_packings_above_it_eV_per_molecule": [0.06, 0.08]}], "structure_of_one_layer": {"molecules_per_nm²": 3.13, "cell_Å": [[5.657, -5.657, 0.0], [2.828, 2.828, 0.0], [0.0, 0.0, 36.0]], "atoms_Å": ["Ge 2.83 0.00 1.94 held", "H 1.98 -0.85 1.01 held", "H 3.68 0.85 1.01 held", "Ge 5.66 -2.83 1.94 held", "H 4.81 -3.67 1.00 held", "H 6.50 -1.98 1.00 held", "Ge 4.24 -1.41 3.35 held", "Ge 1.41 1.41 3.35 held", "Ge 2.85 -2.85 4.80", "Ge 5.63 -5.64 4.80", "Ge 4.24 -4.24 6.32", "Ge 1.41 -1.41 6.17", "Ge 5.66 -2.84 7.82", "Ge 2.83 0.00 7.57", "Ge 1.51 1.34 9.17", "Ge 4.15 -1.35 9.15", "Ge 0.54 -0.50 10.49", "Ge 5.11 0.51 10.43", "H 5.48 0.10 11.89", "C 3.04 2.88 12.34", "C 2.94 4.17 12.70", "C 2.75 4.70 14.09", "C 1.59 5.71 14.16", "C 1.44 6.41 15.51", "C 0.31 7.44 15.49", "H 2.97 2.09 13.10", "H 3.02 4.94 11.92", "H 2.60 3.88 14.81", "H 3.68 5.22 14.40", "H 1.74 6.47 13.37", "H 0.65 5.20 13.90", "H 1.26 5.66 16.30", "H 2.39 6.90 15.77", "H -0.66 6.95 15.29", "H 0.23 7.97 16.45", "H 0.47 8.19 14.70"]}, "run_times": ["rev-vdW-DF2 relaxation of a molecule in VASP, with the learned potential PET-MAD-S choosing the steps (16 atoms): 193 s on 32 vCPUs (AMD EPYC).", "single points of a molecule in VASP, in rev-vdW-DF2, optB88-vdW, BEEF-vdW (16 atoms): 269 s on 32 vCPUs (AMD EPYC).", "single points of a molecule in VASP, in r²SCAN+rVV10 (16 atoms): 218 s on 32 vCPUs (AMD EPYC).", "search over packings with the learned potential PET-MAD-S and D3 (36 atoms): 214 s on 16 vCPUs (Intel Xeon).", "rev-vdW-DF2 relaxation in VASP, with the learned potential PET-MAD-S choosing the steps, 5 runs (20 to 36 atoms): 386 to 788 s each on 16 vCPUs (AMD EPYC, Intel Xeon).", "single points in VASP, in rev-vdW-DF2, optB88-vdW, BEEF-vdW, 2 runs (20 to 36 atoms): 712 to 1,094 s each on 16 vCPUs (AMD EPYC).", "single points in VASP, in r²SCAN+rVV10, 2 runs (20 to 36 atoms): 435 to 480 s each on 32 vCPUs (AMD EPYC).", "single points in VASP, in rev-vdW-DF2, with spin (36 atoms): 298 s on 16 vCPUs (Intel Xeon)."]}